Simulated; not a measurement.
{"series": "Adsorption of AlEt3 on layered materials", "what_changes": "the material", "about": "These values are gathered from the members' own records, and the series may have further members that aren't given here. A pair of members is compared in the methods that have both. The methods disagree on it if two put it in opposite orders, each by more than any stated margin, and it's otherwise too close to tell if one is within that margin. Signs are counted likewise. A percentage is null where the mean size is within the margin. Agreement between methods doesn't show that they're right.", "quantities": [{"quantity": "adsorption energy, in eV", "methods_and_checks": ["Plane-wave PAW DFT, with one adsorbate in a periodic slab's cell. A learned potential proposed the poses, r²SCAN+rVV10 relaxed the best, and the other functionals took its lowest structure, which they relaxed again on metals and left as it was elsewhere, so another form may be lower in them. Each value is for the lowest structure found in which the adsorbate stays whole, counted from the clean slab and the free adsorbate, and is negative for binding. A member that reacted in every start, or in effect in its lowest structure, is missing. Reactions weren't searched for and no barrier was calculated, so a member with no remark on a lower product may be only metastable too. Members can also differ in their cell, as each one's coverage shows, and unlike surfaces in their slab's thickness and in how fully they're ended."], "members": [{"member": "a free sheet of graphene", "note": "0.8 per nm²; no bond to the surface; counted from the monomer, though its vapour can be largely dimers; its class is unchecked against measurements", "r²SCAN+rVV10": -0.69, "rev-vdW-DF2": -0.68, "RPBE-D3": -0.69}, {"member": "a free monolayer of h-BN", "note": "0.7 per nm²; no bond to the surface; counted from the monomer, though its vapour can be largely dimers; its class is unchecked against measurements", "r²SCAN+rVV10": -0.7, "rev-vdW-DF2": -0.66, "RPBE-D3": -0.65, "HSE06-D3": -0.73, "ωB97M-V": -0.83}, {"member": "a free monolayer of MoS₂", "note": "0.7 per nm²; no bond to the surface; counted from the monomer, though its vapour can be largely dimers; its class is unchecked against measurements", "r²SCAN+rVV10": -0.75, "rev-vdW-DF2": -0.74, "RPBE-D3": -0.83, "HSE06-D3": -1.07, "ωB97M-V": -0.9}, {"member": "a free monolayer of WS₂", "note": "0.7 per nm²; no bond to the surface; counted from the monomer, though its vapour can be largely dimers; its class is unchecked against measurements", "r²SCAN+rVV10": -0.74, "rev-vdW-DF2": -0.73, "RPBE-D3": -0.86, "HSE06-D3": -1.11, "ωB97M-V": -0.9}, {"member": "a free monolayer of WSe₂", "note": "0.7 per nm²; Al partly bonded to the surface's Se at 3.10 Å; counted from the monomer, though its vapour can be largely dimers; its class is unchecked against measurements", "r²SCAN+rVV10": -0.75, "rev-vdW-DF2": -0.7, "RPBE-D3": -0.89, "HSE06-D3": -1.15, "ωB97M-V": -0.9}], "agreement": {"margin": 0.05, "all methods": {"on_each_member's_sign": {"agree": 5, "disagree": 0}, "on_each_pair's_order": {"agree": 1, "disagree": 0, "too_close_to_tell": 9}}, "rev-vdW-DF2 against r²SCAN+rVV10": {"on_each_member's_sign": {"agree": 5, "disagree": 0}, "on_each_pair's_order": {"agree": 1, "disagree": 0, "too_close_to_tell": 9}, "mean_difference": 0.024, "mean_absolute_difference_as_percent_of_the_mean_size": 3.3, "mean_absolute_difference_in_changes_between_members_as_percent_of_their_mean_size": null}, "RPBE-D3 against r²SCAN+rVV10": {"on_each_member's_sign": {"agree": 5, "disagree": 0}, "on_each_pair's_order": {"agree": 2, "disagree": 0, "too_close_to_tell": 8}, "mean_difference": -0.058, "mean_absolute_difference_as_percent_of_the_mean_size": 10.7, "mean_absolute_difference_in_changes_between_members_as_percent_of_their_mean_size": null}, "HSE06-D3 against r²SCAN+rVV10": {"on_each_member's_sign": {"agree": 4, "disagree": 0}, "on_each_pair's_order": {"agree": 0, "disagree": 0, "too_close_to_tell": 6}, "mean_difference": -0.28, "mean_absolute_difference_as_percent_of_the_mean_size": 38.1, "mean_absolute_difference_in_changes_between_members_as_percent_of_their_mean_size": null}, "ωB97M-V against r²SCAN+rVV10": {"on_each_member's_sign": {"agree": 4, "disagree": 0}, "on_each_pair's_order": {"agree": 0, "disagree": 0, "too_close_to_tell": 6}, "mean_difference": -0.148, "mean_absolute_difference_as_percent_of_the_mean_size": 20.1, "mean_absolute_difference_in_changes_between_members_as_percent_of_their_mean_size": null}}}]}